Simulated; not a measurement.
{"property": "how strain changes a point defect's energies", "host": "zinc-blende AlAs", "formula": "AlAs", "defect": "Mn on a site of Al", "symbol": "Mn_Al", "method": "Plane-wave PAW DFT, in a supercell of 256 sites with one k-point away from Γ, Gaussian smearing of 0.01 eV and no symmetry, at 0 K and without vibrations, dispersion or spin–orbit coupling. Each charge starts from its own lowest site, structure and spin, which a search of many sites, rebonded shapes and random moves had found in r²SCAN and HSE06, without strain. HSE06 relaxed the atoms to 0.005 eV/Å without strain, and to 0.01 at each strain of the series. DD-r²SCAN and r²SCAN each moved the atoms again, without strain. Each method has its own lattice and elastic constants, and its cutoff's middle is 390 eV in HSE06, 570 eV in DD-r²SCAN and 570 eV in r²SCAN. DD-r²SCAN is a dielectric-dependent global hybrid on r²SCAN, whose 12.1% of exact exchange is the inverse of r²SCAN's optical permittivity. G₀W₀ gives only the slope of the host's gap, on r²SCAN's orbitals and lattice and among 6×6×6 k-points. Each relaxed cell was searched for lower electronic states, with an open shell's net spin held. A strained one starts from the unstrained structure and magnetic order, so another form may come lower under strain. Dipoles come from the stress less the perfect supercell's, averaged over the defect's own symmetry. Charged formation energies have Kumagai and Oba's correction, with r²SCAN's static permittivity and its slope in the strain. Their dipoles take the band edge's own slope, in place of the program's estimated offset.", "known_error": "Against measurements, and as a share of their mean size, HSE06 missed the volumes of 12 dopants in Si, Ge, GaAs and diamond by 20% on average, the pressure shifts of 16 levels in Si, Ge, GaAs and InP by 19%, and the traceless dipoles of 6 defects in Si and diamond by 26%, with every clear sign right. Most of those levels' shifts are largely the band's own. No other host was checked, and so no oxide or nitride.", "definitions": "Strain and stress are positive in tension. The conventional cell's a lies along x and its b in the plane of x and y, and tensors are listed as xx, yy, zz, yz, xz and xy. The elastic dipole is minus the formation energy's slope in the strain, with the atoms' chemical potentials fixed. The relaxation volume is that energy's slope in the pressure, where 1 Å³ is 6.24 meV/GPa. It's the crystal's change of volume at a fixed number of sites. An atom's listed neighbours are only its nearest, and may leave out bonds that are over about a tenth longer. A charged defect's values depend on where its electrons go, and have the Fermi level tied to the valence band's top unless they name the conduction band. Where a strain splits either edge, dipoles and slopes take its mean, while the series takes the highest valence state and the lowest conduction one. Under biaxial strain the crystal is a film on the named plane with a free face, and under uniaxial stress a bar along the named direction with free sides, both by linear elasticity. Planes or directions that are alike in HSE06 are listed apart where another method tells them apart. They may be alike only by chance. Otherwise that method's state has less symmetry, or a slight distortion was averaged away in HSE06, and then which of them is singled out is arbitrary. Slopes are for the printed orientation under each equivalent plane or direction. The series takes at each sign the one that lowers the energy most, as if the defect could turn. Each charge is oriented and turned by itself, so the difference of two charges' printed slopes needn't be a level's.", "notes": ["In DD-r²SCAN and r²SCAN the dipole of the charge +1 has other axes than in HSE06, so that state has turned or taken another distortion.", "At a biaxial strain of -1% in HSE06, the charge +1 may have changed its form, as its energy is 32 meV lower than the stresses account for.", "In r²SCAN the dipole of the charge 0 has other axes than in HSE06, so that state has turned or taken another distortion.", "At a biaxial strain of +1% in HSE06, the charge 0 may have changed its form, as its energy is 24 meV lower than the stresses account for."], "host_crystal": {"space_group": "F-43m", "a_b_c_Å": {"HSE06": [5.683, 5.683, 5.683], "DD-r²SCAN": [5.667, 5.667, 5.667], "r²SCAN": [5.679, 5.679, 5.679]}, "volume_per_atom_Å3": {"HSE06": 22.94, "DD-r²SCAN": 22.76, "r²SCAN": 22.89}, "bulk_modulus_GPa": {"HSE06": 76, "DD-r²SCAN": 78, "r²SCAN": 76}, "elastic_constants_in_HSE06_GPa": {"C11": 116, "C12": 55, "C44": 57}, "band_gap_eV": {"HSE06": 2.09, "DD-r²SCAN": 2.34, "r²SCAN": 1.81}, "gap_under_pressure_meV_per_GPa": {"HSE06": -21.4, "DD-r²SCAN": -18.4, "r²SCAN": -19.6, "G₀W₀": -13.2}, "dipole_to_add_per_unit_charge_for_the_conduction_band_in_HSE06_eV": [-1.6, -1.6, -1.6, 0.0, 0.0, 0.0]}, "states": [{"charge": 1, "net_spin_μB": 3, "structure_in_HSE06": {"point_group_within_0.04_Å": "3m", "in_words": "One Mn has 4 As at 2.47 to 2.54 Å, and lies on a site of Al, which in the perfect crystal has 4 neighbours at a mean 2.46 Å. The largest moments, in μB, are 4.24 on Mn, -0.18 on As, -0.17 on As and -0.17 on As.", "nearest_atoms_Å": ["Mn 0.00 0.00 0.00", "As 1.44 1.43 -1.42", "As -1.50 -1.50 -1.39", "As 1.40 -1.50 1.50", "As -1.50 1.39 1.50"]}, "Bader_charges_and_volumes_in_HSE06": "Mn +0.96 e and 15.8 Å³; the perfect host's Al +2.07 e and 7.4 Å³; the perfect host's As -2.07 e and 38.5 Å³", "elastic_dipole_eV": {"HSE06": [1.8, 1.8, 1.8, -2.3, -2.3, 2.3], "DD-r²SCAN": [2.3, 2.3, -0.2, 0.0, 0.0, 3.3], "r²SCAN": [3.7, -1.1, -1.1, 0.0, 0.0, 0.0]}, "relaxation_volume_Å3": {"HSE06": 3.8, "DD-r²SCAN": 3.0, "r²SCAN": 1.1}, "relaxation_volume_with_the_Fermi_level_at_the_conduction_band_Å3": {"HSE06": 0.3, "DD-r²SCAN": 0.0, "r²SCAN": -2.1}, "slopes_of_the_formation_energy": {"meV_per_%_of_biaxial_strain": {"(0 0 1)": {"HSE06": -19, "DD-r²SCAN": -48, "r²SCAN": -36}, "(0 1 0)": {"HSE06": -19, "DD-r²SCAN": 1, "r²SCAN": -36}, "(1 0 0)": {"HSE06": -19, "DD-r²SCAN": 1, "r²SCAN": 56}}, "meV_per_%_of_strain_under_uniaxial_stress": {"[1 1 0]": {"HSE06": -32, "DD-r²SCAN": -57, "r²SCAN": -18}, "[1 -1 0]": {"HSE06": 14, "DD-r²SCAN": 10, "r²SCAN": -18}, "[1 0 -1]": {"HSE06": -32, "DD-r²SCAN": 0, "r²SCAN": -18}, "[0 1 1]": {"HSE06": 14, "DD-r²SCAN": 0, "r²SCAN": 28}, "[0 1 -1]": {"HSE06": -32, "DD-r²SCAN": 0, "r²SCAN": 28}, "[1 0 1]": {"HSE06": 14, "DD-r²SCAN": 0, "r²SCAN": -18}}}}, {"charge": 0, "net_spin_μB": 4, "structure_in_HSE06": {"point_group_within_0.04_Å": "3m", "in_words": "One Mn has 4 As at 2.51 to 2.57 Å, and lies on a site of Al, which in the perfect crystal has 4 neighbours at a mean 2.46 Å. The largest moments, in μB, are 4.36 on Mn and -0.22 on As.", "nearest_atoms_Å": ["Mn 0.00 0.00 0.00", "As -1.41 -1.51 -1.41", "As 1.52 1.41 -1.41", "As -1.41 1.41 1.52", "As 1.49 -1.48 1.49"]}, "Bader_charges_and_volumes_in_HSE06": "Mn +0.98 e and 15.7 Å³", "elastic_dipole_eV": {"HSE06": [2.0, 2.0, 2.0, 2.1, -2.1, 2.1], "DD-r²SCAN": [1.8, 1.8, 1.8, 2.2, -2.2, 2.2], "r²SCAN": [2.5, -2.3, 2.5, 0.0, 0.0, 0.0]}, "relaxation_volume_Å3": {"HSE06": 4.2, "DD-r²SCAN": 3.7, "r²SCAN": 1.9}, "slopes_of_the_formation_energy": {"meV_per_%_of_biaxial_strain": {"(0 0 1), (1 0 0)": {"HSE06": -21, "DD-r²SCAN": -19, "r²SCAN": 22}, "(0 1 0)": {"HSE06": -21, "DD-r²SCAN": -19, "r²SCAN": -72}}, "meV_per_%_of_strain_under_uniaxial_stress": {"[1 1 0], [0 1 1]": {"HSE06": -32, "DD-r²SCAN": -31, "r²SCAN": 11}, "[1 -1 0], [0 1 -1]": {"HSE06": 12, "DD-r²SCAN": 13, "r²SCAN": 11}, "[1 0 -1]": {"HSE06": -32, "DD-r²SCAN": -31, "r²SCAN": -36}, "[1 0 1]": {"HSE06": 12, "DD-r²SCAN": 13, "r²SCAN": -36}}}}, {"charge": -1, "net_spin_μB": 5, "structure_in_HSE06": {"point_group_within_0.04_Å": "-43m", "in_words": "One Mn has 4 As at 2.53 Å, and lies on a site of Al, which in the perfect crystal has 4 neighbours at a mean 2.46 Å. The largest moments, in μB, are 4.53 on Mn.", "nearest_atoms_Å": ["Mn 0.00 0.00 0.00", "As -1.46 -1.46 -1.46", "As 1.46 1.46 -1.46", "As 1.46 -1.46 1.46", "As -1.46 1.46 1.46"]}, "Bader_charges_and_volumes_in_HSE06": "Mn +0.99 e and 15.7 Å³", "elastic_dipole_eV": {"HSE06": [2.7, 2.7, 2.7, 0.0, 0.0, 0.0], "DD-r²SCAN": [2.7, 2.7, 2.7, 0.0, 0.0, 0.0], "r²SCAN": [2.1, 2.1, 2.1, 0.0, 0.0, 0.0]}, "relaxation_volume_Å3": {"HSE06": 5.8, "DD-r²SCAN": 5.5, "r²SCAN": 4.4}, "relaxation_volume_with_the_Fermi_level_at_the_conduction_band_Å3": {"HSE06": 9.2, "DD-r²SCAN": 8.5, "r²SCAN": 7.5}, "slopes_of_the_formation_energy": {"meV_per_%_of_biaxial_strain": {"(0 0 1), (0 1 0), (1 0 0)": {"HSE06": -29, "DD-r²SCAN": -28, "r²SCAN": -22}}, "meV_per_%_of_strain_under_uniaxial_stress": {"[1 1 0], [1 -1 0], [1 0 -1], [0 1 1], [0 1 -1], [1 0 1]": {"HSE06": -14, "DD-r²SCAN": -14, "r²SCAN": -11}}}}], "levels": [{"transition": "(+1/0)", "above_the_valence_band_eV": {"HSE06": 0.03, "DD-r²SCAN": 0.14, "r²SCAN": 0.03}, "growth_of_its_distance_from_the_valence_band_meV_per_GPa": {"HSE06": 3, "DD-r²SCAN": 5, "r²SCAN": 5}, "growth_of_its_distance_from_the_conduction_band_meV_per_GPa": {"HSE06": -24, "DD-r²SCAN": -23, "r²SCAN": -25}}, {"transition": "(0/-1)", "above_the_valence_band_eV": {"HSE06": 0.36, "DD-r²SCAN": 0.48, "r²SCAN": 0.38}, "growth_of_its_distance_from_the_valence_band_meV_per_GPa": {"HSE06": 10, "DD-r²SCAN": 11, "r²SCAN": 15}, "growth_of_its_distance_from_the_conduction_band_meV_per_GPa": {"HSE06": -31, "DD-r²SCAN": -30, "r²SCAN": -35}}], "agreement_of_the_methods": "Each of the defect's volumes and slopes has 3 methods. Of the 26 that aren't close to zero, they differ on the sign of 10 (the volume of the charge +1 at the conduction band, the biaxial slope for the charge +1 on (0 1 0), the biaxial slope for the charge +1 on (1 0 0) and the uniaxial slope for the charge +1 on [1 -1 0], among others), and their range is a median 70% of the largest size. They agree on the order of the charges' volumes.", "series_in_HSE06": {"hydrostatic_pressure": {"volume_change_%": [-1.5, 0.0, 1.5], "pressure_GPa": [1.17, 0.0, -1.1], "band_gap_eV": [2.066, 2.091, 2.114], "charge_+1": {"change_in_formation_energy_meV": [27, 0, -27], "the_same_at_the_conduction_band_meV": [2, 0, -4], "mean_distance_from_Mn_to_its_4_nearest_As_Å": [2.502, 2.518, 2.534]}, "charge_0": {"change_in_formation_energy_meV": [29, 0, -30], "mean_distance_from_Mn_to_its_4_nearest_As_Å": [2.508, 2.524, 2.54]}, "charge_-1": {"change_in_formation_energy_meV": [40, 0, -42], "mean_distance_from_Mn_to_its_4_nearest_As_Å": [2.517, 2.532, 2.546]}, "(+1/0)_above_the_valence_band_eV": [0.029, 0.026, 0.023], "(0/-1)_above_the_valence_band_eV": [0.366, 0.355, 0.344]}, "biaxial_strain_on_(0 0 1)_unless_another_is_named": {"strain_%": [-2.0, -1.0, 0.0, 1.0, 2.0], "stress_GPa": [-2.53, -1.23, 0.0, 1.15, 2.24], "volume_change_per_unit_strain": 1.05, "band_gap_eV": [1.918, 2.006, 2.091, 1.98, 1.877], "rise_of_the_valence_top_beyond_its_mean_slope_meV": [76, 36, 0, 65, 129], "what_spin–orbit_coupling_would_add_to_that_rise_meV": [1, 0, 0, -27, -43], "charge_+1": {"change_in_formation_energy_meV": [-60, -20, 0, 10, 4], "the_same_at_the_conduction_band_meV": [-233, -105, 0, -101, -210], "mean_distance_from_Mn_to_its_4_nearest_As_Å": [2.488, 2.5, 2.518, 2.529, 2.54]}, "charge_0": {"change_in_formation_energy_meV": [-46, -16, 0, -76, -158], "mean_distance_from_Mn_to_its_4_nearest_As_Å": [2.498, 2.509, 2.524, 2.526, 2.536]}, "charge_-1": {"change_in_formation_energy_meV": [-27, -9, 0, -96, -194], "mean_distance_from_Mn_to_its_4_nearest_As_Å": [2.512, 2.521, 2.532, 2.542, 2.552]}, "(+1/0)_above_the_valence_band_eV": [0.04, 0.03, 0.026, -0.059, -0.136], "notes": ["At +1% and +2%, (+1/0) lies in the valence band, so the charge +1 isn't stable in the gap there, though the supercell holds it."], "(0/-1)_above_the_valence_band_eV": [0.375, 0.363, 0.355, 0.335, 0.32]}, "uniaxial_stress_along_[1 1 0]_unless_another_is_named": {"strain_%": [-1.0, 0.0, 1.0], "stress_GPa": [-1.19, 0.0, 1.14], "volume_change_per_unit_strain": 0.51, "band_gap_eV": [2.005, 2.091, 2.03], "rise_of_the_valence_top_beyond_its_mean_slope_meV": [62, 0, 31], "what_spin–orbit_coupling_would_add_to_that_rise_meV": [-25, 0, -3], "charge_+1": {"direction": ["[1 -1 0]", null, "[1 1 0]"], "change_in_formation_energy_meV": [37, 0, -26], "the_same_at_the_conduction_band_meV": [-49, 0, -87], "mean_distance_from_Mn_to_its_4_nearest_As_Å": [2.507, 2.518, 2.522]}, "charge_0": {"direction": ["[1 -1 0]", null, "[1 1 0]"], "change_in_formation_energy_meV": [-43, 0, -35], "mean_distance_from_Mn_to_its_4_nearest_As_Å": [2.515, 2.524, 2.527]}, "charge_-1": {"change_in_formation_energy_meV": [-49, 0, -47], "mean_distance_from_Mn_to_its_4_nearest_As_Å": [2.527, 2.532, 2.536]}, "(+1/0)_above_the_valence_band_eV": [-0.054, 0.026, 0.018], "notes": ["At -1%, (+1/0) lies in the valence band, so the charge +1 isn't stable in the gap there, though the supercell holds it."], "(0/-1)_above_the_valence_band_eV": [0.35, 0.355, 0.343]}}, "run_times": ["HSE06 relaxation and search for lower states of the perfect supercell, in the DFT code (256 atoms): 62 s on one H200.", "HSE06 relaxation and search for lower states, in the DFT code, 5 runs (256 atoms): 74 to 153 s each on one H100.", "HSE06 relaxations and searches for lower states under strain of the perfect supercell, in the DFT code, 3 runs (256 atoms): 112 to 215 s each on one H200.", "HSE06 relaxations and searches for lower states under strain of the perfect supercell, in the DFT code (256 atoms): 128 s on one H100.", "HSE06 relaxations and searches for lower states under strain, in the DFT code, 3 runs (256 atoms): 466 to 701 s each on one H100.", "DD-r²SCAN relaxation and search for lower states of the perfect supercell, in the DFT code (256 atoms): 118 s on one H200.", "DD-r²SCAN relaxation and search for lower states, in the DFT code, 3 runs (256 atoms): 131 to 335 s each on one H100.", "r²SCAN relaxation and search for lower states of the perfect supercell, in the DFT code (256 atoms): 209 s on 32 vCPUs (AMD EPYC).", "r²SCAN relaxation and search for lower states, in the DFT code, 3 runs (256 atoms): 760 to 1,733 s each on 32 vCPUs (Intel Xeon)."]}